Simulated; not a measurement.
{"reaction": "PtCl2(CO)2 + CH3OH → PtH(CH3O)Cl2(CO)2", "what": "Oxidative addition in the gas: the metal inserts into the O–H bond of CH3OH.", "about": "One reaction of two uncharged molecules in the gas. The first is a precursor for atomic layer or chemical vapour deposition, a fragment of one or the product of its earlier exchanges, and the other a co-reactant, etchant, by-product or radical that it may meet. Such reactions run where doses overlap, and are only analogues of those on a surface. The reaction was listed by rule, so the same pair may react faster in another way, and its molecules may never have been made. Each is taken as a monomer, though some, such as BH3 and many of Al's, dimerise. Formulas show which atoms are joined, and no multiple bonds.", "method": {"program": "PySCF 2.15.1, in Gaussian basis sets with density fitting. Elements beyond Kr have scalar-relativistic core potentials, and lighter ones no relativity.", "search": "The learned potential OrbMol-v2 searched each molecule's shapes, conformers and spins. It sought the path from random guesses with the bonds half made, and by drawing the free molecules together, and followed each saddle down on both sides. Isomers of one complex are taken to interconvert freely.", "structures": "The lowest few forms of each molecule and the lowest path's saddles were relaxed in ωB97X-D3(BJ), in def2-TZVP with def2-SVP on C and H. So were that path's intermediates, and the reactants' complex and the deepest one where the potential binds them by over 34 kJ/mol, in one whole spin. That functional also gave the harmonic vibrations (by finite differences), the dipoles, the Mayer bond orders and the Hirshfeld charges, whose free atoms are spherical, spin-restricted Hartree–Fock ones.", "energies": "Single points on those structures in def2-TZVPD, with no counterpoise correction. ωB97M-V is the main method, and each molecule has the spin that is lowest in it. Open shells are unrestricted, and so is a singlet saddle, pair's complex or molecule with a partly filled d shell, where ωB97X-D3(BJ) finds that lower. Those states were tested for stability only in that functional, from which the others start. The d⁰ molecules of Cr, Ru and Os were tested too, unless a doubt says otherwise, but are taken as open shells only where all four functionals prefer that by 8 kJ/mol or more, since exact exchange favours it. Other singlet molecules are restricted and untested. r²SCAN has no exact exchange, and usually puts barriers too low. Spin–orbit coupling is left out, but for the levels of free O, OH and halogen atoms, which are from separate first-order PBE0 runs in our DFT code.", "CCSD(T)": "On restricted Hartree–Fock orbitals with a frozen core, in def2-TZVPP, plus MP2's change on going to def2-QZVPP. It isn't extrapolated to a complete basis. Transition metals' outer s and p shells, and the d shells of Ga to Br and In to I, are correlated in these valence bases with no counterpoise correction, which overbinds their saddles and complexes (by up to 26 kJ/mol, or 39%, in a few tests in MP2).", "thermal_terms": "Ideal gases at 1 bar, of rigid rotors with unscaled harmonic vibrations, each in one conformer. The entropy of modes under about 100 cm⁻¹ is damped by Grimme's formula. All the methods share these terms.", "rates": "Transition-state theory from the free reactants over each saddle, with Eckart's tunnelling. That is in series with their meeting, as hard spheres 5 Å across, and with the products' parting, by detailed balance with such a meeting (or for a single product, with its falling apart at kT/h). They're forward rates, in the limit of high pressure, with any complex in a steady state. An error of 10 kJ/mol changes one eightfold at 300 °C. The shared entropies' error can be tenfold too, and isn't in the spread."}, "known_errors": ["Against measurements on small molecules, ωB97M-V missed three of our five marks. Its reaction enthalpies are off by 7 kJ/mol on average (8%) in 27 cases with no transition metal, which passed, and by 20 (24%) in 14 with one, which missed. Its 16 rates of abstraction are off threefold on average, which passed. Its 12 other rates are off twentyfold, and their changes between like cases by 106%, which missed. The worst are its only two of transition metals: Ti(NMe2)4 with NH3 is ten million times too slow, for no known reason, and Fe(CO)4 with H2, which changes spin, 20,000 times too fast. Its 20 activation energies are off by 7 kJ/mol (42%), which missed. In that order CCSD(T), which lacks that Ti case, is off by 6%, 16%, elevenfold, eightfold and 21%. Four more cases have no calculated rate. Nearly all the rates are of silanes and germanes, and none is of Mo, W, Ru, Rh or Ir, nor of an exchange between centres, a silylation, an addition to an oxo or a transfer of O.", "In 47 random cases with a rate, most of them small, a separate search from other random starts gave one over ten times higher in 1 (2%), by 300,000 times, and over ten times lower in 2.", "DFT refines only the potential's lowest saddle for a stage, unless that fails. "], "molecules": {"PtCl2(CO)2": {"spin": "singlet", "charges_e": ["Pt +0.33"], "dipole_D": 5.68, "symmetry_number": 2}, "CH3OH": {"spin": "singlet", "reacting_bonds": ["O–H 0.96 Å, order 0.98"], "charges_e": ["O -0.26"], "dipole_D": 1.78, "symmetry_number": 1}, "PtH(CH3O)Cl2(CO)2": {"spin": "singlet", "reacting_bonds": ["Pt–O 1.96 Å, order 0.75", "Pt–H 1.53 Å, order 0.86"], "charges_e": ["Pt +0.50"], "dipole_D": 2.67, "symmetry_number": 1}}, "the_parted_bond_in_the_product": "O–H 2.54 Å, order 0.00", "reaction_enthalpy_at_298_K_kJ_mol": {"ωB97M-V": 175.1, "PW6B95-D3(BJ)": 186.1, "PBE0-D3(BJ)": 184.3, "r²SCAN-D4": 165.9, "CCSD(T)": 167.4, "range": "20.2 kJ/mol, 11% of their mean size", "signs": "agree"}, "of_which_zero_point_kJ_mol": -1.4, "reaction_entropy_at_298_K_J_mol_K": -156.8, "ωB97M-V_reaction_free_energy_at_1_bar_kJ_mol": {"100 °C": 234.3, "200 °C": 250.8, "300 °C": 267.2, "400 °C": 283.4}, "paths": [{"whole_spin": "singlet", "tries": 256, "path": "The lowest found. A lower one may exist.", "stages": [{"saddle_between": "the reactants' complex and the product, by descents in DFT", "imaginary_mode_cm-1": "1349i", "enthalpy_over_the_free_reactants_at_298_K_kJ_mol": {"ωB97M-V": 263.3, "PW6B95-D3(BJ)": 266.3, "PBE0-D3(BJ)": 258.5, "r²SCAN-D4": 233.9, "CCSD(T)": 251.1, "range": "32.4 kJ/mol, 13% of their mean size", "signs": "agree"}, "of_which_zero_point_kJ_mol": -7.1, "entropy_at_298_K_J_mol_K": -159.3, "parting": ["O–H 1.45 Å, order 0.29"], "forming": ["Pt–O 2.04 Å, order 0.59", "Pt–H 1.62 Å, order 0.58"], "charge_on_the_first_reactants_atoms_e": 0.06, "structure_Å": "Pt 0.00 0.00 0.00; C -1.63 0.89 0.57; O -2.60 1.34 0.93; C 1.23 0.99 1.11; O 1.98 1.51 1.77; Cl 1.90 -1.08 -0.72; Cl -0.46 -1.43 2.02; C -0.89 -2.12 -1.87; H -0.85 -2.78 -0.98; H 0.06 -2.20 -2.42; H -1.72 -2.42 -2.52; O -1.17 -0.77 -1.48; H -0.21 0.31 -1.58"}], "lowest_complexes_found": [{"what": "the reactants' complex", "enthalpy_over_the_free_reactants_at_298_K_kJ_mol": {"ωB97M-V": -26.2, "PW6B95-D3(BJ)": -22.9, "PBE0-D3(BJ)": -23.4, "r²SCAN-D4": -23.9, "range": "3.3 kJ/mol, 14% of their mean size", "signs": "agree"}, "entropy_at_298_K_J_mol_K": -132.9, "parting": ["O–H 0.97 Å, order 0.95"], "forming": ["Pt–O 3.27 Å, order 0.05", "Pt–H 3.13 Å, order 0.00"], "charge_on_the_first_reactants_atoms_e": 0.02}]}], "rates": {"°C": [100, 200, 300, 400], "log10_rate_constant_cm3_per_molecule_and_s": {"ωB97M-V": [-51.1, -43.4, -38.3, -34.7], "PW6B95-D3(BJ)": [-51.5, -43.7, -38.6, -35.0], "PBE0-D3(BJ)": [-50.4, -42.9, -37.9, -34.3], "r²SCAN-D4": [-47.0, -40.2, -35.7, -32.4], "CCSD(T)": [-49.3, -42.0, -37.2, -33.8], "range": [4.5, 3.5, 2.9, 2.6]}, "ωB97M-V_log10_chance_per_collision": [-41.7, -34.1, -29.0, -25.5], "ωB97M-V_limited_at_300_°C_by": "a saddle", "ωB97M-V_tunnelling_factor_at_the_highest_saddle": [4.1, 2.2, 1.7, 1.5]}, "doubts": ["A single product has to lose its energy in collisions, so at a reactor's low pressure the rate can be far lower, or the product may fall apart in another way."], "run_times": ["search over shapes, conformers and spins, with the learned potential OrbMol-v2, 3 runs (6 to 13 atoms): 12 to 92 s each on 4 vCPUs (AMD EPYC).", "ωB97X-D3(BJ) relaxations and vibrations, and single points in four functionals, in PySCF, 2 runs (7 to 13 atoms): 638 to 2,332 s each on 16 vCPUs (AMD EPYC).", "ωB97X-D3(BJ) relaxations and vibrations, and single points in four functionals, in PySCF (6 atoms): 31 s on 4 vCPUs (AMD EPYC).", "ωB97X-D3(BJ) relaxations and vibrations, and single points in four functionals, in PySCF (13 atoms): 4,025 s on 8 vCPUs (AMD EPYC).", "search for a reaction's path, with the learned potential OrbMol-v2, 3 runs (13 atoms): 227 to 561 s each on 16 vCPUs (AMD EPYC, Intel Xeon).", "ωB97X-D3(BJ) saddle search and vibrations, and single points in four functionals, in PySCF (13 atoms): 2,844 s on 8 vCPUs (AMD EPYC).", "ωB97X-D3(BJ) relaxation of a complex, its vibrations, and single points in four functionals, in PySCF (13 atoms): 1,152 s on 8 vCPUs (AMD EPYC).", "CCSD(T) in a triple-zeta basis, and MP2 in that and a quadruple-zeta one, in PySCF, 2 runs (13 atoms): 4,198 to 4,687 s each on 32 vCPUs (AMD EPYC).", "CCSD(T) in a triple-zeta basis, and MP2 in that and a quadruple-zeta one, in PySCF (7 atoms): 822 s on 16 vCPUs (AMD EPYC).", "CCSD(T) in a triple-zeta basis, and MP2 in that and a quadruple-zeta one, in PySCF (6 atoms): 21 s on 4 vCPUs (AMD EPYC).", "search for forms with the ligands in other places, with the learned potential OrbMol-v2 (13 atoms): 40 s on 4 vCPUs (AMD EPYC)."]}